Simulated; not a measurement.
{"series": "Adsorption of fluorinating gases on β-Si₃N₄(0001) with 6.0 NH₂ and 6.0 NH per nm²", "what_changes": "the gas", "about": "These values are gathered from the members' own records, and the series may have further members that aren't given here. A pair of members is compared in the methods that have both. The methods disagree on it if two put it in opposite orders, each by more than any stated margin, and it's otherwise too close to tell if one is within that margin. Signs are counted likewise. A percentage is null where the mean size is within the margin. Agreement between methods doesn't show that they're right.", "quantities": [{"quantity": "adsorption energy, in eV", "methods_and_checks": ["Plane-wave PAW DFT, with one adsorbate in a periodic slab's cell. A learned potential proposed the poses, r²SCAN+rVV10 relaxed the best, and the other functionals took its lowest structure, which they relaxed again on metals and left as it was elsewhere, so another form may be lower in them. Each value is for the lowest structure found in which the adsorbate stays whole, counted from the clean slab and the free adsorbate, and is negative for binding. A member that reacted in every start, or in effect in its lowest structure, is missing. Reactions weren't searched for and no barrier was calculated, so a member with no remark on a lower product may be only metastable too. Members can also differ in their cell, as each one's coverage shows, and unlike surfaces in their slab's thickness and in how fully they're ended."], "members": [{"member": "HF", "note": "0.7 per nm²; hydrogen-bonded; its class is unchecked against measurements", "r²SCAN+rVV10": -0.8, "rev-vdW-DF2": -0.73, "RPBE-D3": -0.76, "HSE06-D3": -0.72, "ωB97M-V": -0.67}, {"member": "NF3", "note": "0.7 per nm²; no bond to the surface; its class is unchecked against measurements", "r²SCAN+rVV10": -0.31, "rev-vdW-DF2": -0.2, "RPBE-D3": -0.15, "HSE06-D3": -0.16, "ωB97M-V": -0.28}, {"member": "SF4", "note": "0.7 per nm²; S partly bonded to the surface's N at 2.29 Å; its class is unchecked against measurements", "r²SCAN+rVV10": -0.67, "rev-vdW-DF2": -0.63, "RPBE-D3": -0.68, "HSE06-D3": -0.54, "ωB97M-V": -0.45}, {"member": "SF6", "note": "0.7 per nm²; no bond to the surface; its class is unchecked against measurements", "r²SCAN+rVV10": -0.26, "rev-vdW-DF2": -0.19, "RPBE-D3": -0.21, "HSE06-D3": -0.23, "ωB97M-V": -0.25}, {"member": "ClF3", "note": "0.7 per nm²; Cl bonded to the surface's N at 2.04 Å, hydrogen-bonded; the search also met a lower product of a reaction, at -1.98 eV in r²SCAN+rVV10; its class is unchecked against measurements", "r²SCAN+rVV10": -1.34, "rev-vdW-DF2": -1.38, "RPBE-D3": -1.36, "HSE06-D3": -0.99, "ωB97M-V": -0.77}], "agreement": {"margin": 0.05, "all methods": {"on_each_member's_sign": {"agree": 5, "disagree": 0}, "on_each_pair's_order": {"agree": 9, "disagree": 0, "too_close_to_tell": 1}}, "rev-vdW-DF2 against r²SCAN+rVV10": {"on_each_member's_sign": {"agree": 5, "disagree": 0}, "on_each_pair's_order": {"agree": 9, "disagree": 0, "too_close_to_tell": 1}, "mean_difference": 0.05, "mean_absolute_difference_as_percent_of_the_mean_size": 9.8, "mean_absolute_difference_in_changes_between_members_as_percent_of_their_mean_size": 12.5}, "RPBE-D3 against r²SCAN+rVV10": {"on_each_member's_sign": {"agree": 5, "disagree": 0}, "on_each_pair's_order": {"agree": 9, "disagree": 0, "too_close_to_tell": 1}, "mean_difference": 0.044, "mean_absolute_difference_as_percent_of_the_mean_size": 8.3, "mean_absolute_difference_in_changes_between_members_as_percent_of_their_mean_size": 15.8}, "HSE06-D3 against r²SCAN+rVV10": {"on_each_member's_sign": {"agree": 5, "disagree": 0}, "on_each_pair's_order": {"agree": 9, "disagree": 0, "too_close_to_tell": 1}, "mean_difference": 0.148, "mean_absolute_difference_as_percent_of_the_mean_size": 21.9, "mean_absolute_difference_in_changes_between_members_as_percent_of_their_mean_size": 26.8}, "ωB97M-V against r²SCAN+rVV10": {"on_each_member's_sign": {"agree": 5, "disagree": 0}, "on_each_pair's_order": {"agree": 9, "disagree": 0, "too_close_to_tell": 1}, "mean_difference": 0.192, "mean_absolute_difference_as_percent_of_the_mean_size": 28.4, "mean_absolute_difference_in_changes_between_members_as_percent_of_their_mean_size": 49.4}}}]}